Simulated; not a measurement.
{"formula": "Gd6NiCl10", "space_group": "P-1", "property": "Bader charges", "method": {"name": "r²SCAN+rVV10, with Bader's analysis of the density", "program": "our DFT code", "known_error": "In our tests on over 100 crystals, our DFT code's and VASP's mean charges of an element differed by 0.01 e in the median, and by about 0.3 e at most, in perchlorates, where our DFT code's match a calculation with all the electrons."}, "notes": ["Sites are numbered by element in the order of the structure's list, and are given only where an element's atoms differ by 0.05 e or more.", "A Bader charge is not an oxidation state: in a salt it's usually smaller, and in an alloy it also counts how the atoms share the space.", "Our own script averages the atoms' charges, and gives any maximum of the density on a bond between two like atoms of a non-metal or metalloid to those atoms.", "The remaining notes are on the crystal's structure and ground state.", "r²SCAN+rVV10 can choose the wrong magnetic order, or give one to a crystal that really has none."], "caution": "The crystal's structure or ground state is in some doubt; see the notes after the results.", "values": {"mean_charges_e": {"Gd": 1.7, "Ni": -2.48, "Cl": -0.77}, "charges_of_unlike_sites_e": {"Cl1": -0.78, "Cl2": -0.77, "Cl3": -0.77, "Cl4": -0.74, "Cl5": -0.8}, "mean_basin_volumes_Å3": {"Gd": 18.4, "Ni": 28.3, "Cl": 32.2}}, "structure": {"cell": {"a": 7.04, "b": 8.78, "c": 8.751, "alpha": 110.89, "beta": 97.14, "gamma": 107.52}, "sites": [["Gd", "2i", 0.0158, 0.6828, 0.8878], ["Gd", "2i", 0.1325, 0.0458, 0.7484], ["Gd", "2i", 0.3782, 0.1525, 0.1992], ["Ni", "1a", 0, 0, 0], ["Cl", "2i", 0.0949, 0.3699, 0.834], ["Cl", "2i", 0.1922, 0.7276, 0.6318], ["Cl", "2i", 0.2603, 0.0751, 0.4598], ["Cl", "2i", 0.3844, 0.4802, 0.2842], ["Cl", "2i", 0.4445, 0.8248, 0.0764]], "relaxed_in": "r²SCAN+rVV10", "starting_structure": "a guess, made by putting other elements into another crystal's structure, and relaxing or resizing it with learned potentials"}, "ground_state": {"method": "r²SCAN+rVV10", "program": "our DFT code", "energy_above_hull_meV_per_atom": 5, "magnetic_order": "antiferromagnetic"}, "notes_on_the_results": {"notes": ["The remaining notes are on the crystal's structure and ground state.", "At its size, the gap in r²SCAN+rVV10 is typically 20 to 40% too narrow, by our tests, and can be under half the real one."]}, "run_times": {"this_property": ["Our DFT code, r²SCAN+rVV10 single point with Bader charges (17 atoms, 96 k-points, spin-polarised): 2.9 min on 16 vCPUs (AMD EPYC)."]}}